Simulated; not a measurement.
{"material": "P4/mbm Ta₃B₂(111) on Pm-3m CsCl(110)", "family": "metals on semiconductors and insulators", "design": {"substrate": "CsCl", "film": "Ta3B2", "fit": 1}, "method": "One abrupt interface between two stoichiometric slabs in vacuum, at 0 K, with the film strained to the substrate. Indices are on the axes of each space group's standard setting. Each crystal was relaxed beforehand in r²SCAN+rVV10 in VASP. The learned potential PET-MAD ranked its faces and endings, and with D3 chose the arrangement, and but for magnetic metals and some other magnets set the film's thinning and inner displacements and each slab's far face, which DFT holds as they are. r²SCAN+rVV10 in our DFT code (PAW, 480 eV, dipole correction) relaxed up to 6 Å on each side of the interface, and the same atoms of each slab alone, for up to three pairs of endings. The values are those of the pair with the highest work of separation less the cost of its two cuts, which is the potential's less what the bare slabs gain in DFT. Band edges are those of the unstrained bulk crystals in HSE06, plus any spin–orbit shift from r²SCAN in VASP, lined up by the atoms' potentials in each slab's middle, and followed to the interface along any field there.", "check_against_measurements": {"summary": "The barriers were compared with published measurements on 249 pairs, whatever face was measured and with a pair's two barriers related by its measured gap, and were 0.45 eV off for electrons and 0.53 for holes (root mean square), with the largest misses on wide gaps. Their differences between two substrates under one metal beat predicting none, though for electrons only narrowly without the gaps of over 5 eV, but those between two metals on one substrate didn't: they were 0.44 eV off against 0.38, though 70% of those measured at 0.2 eV or more had the right sign. The works were compared with those of 62 pairs, mostly from liquid drops on ceramics or glass and then raised by 28% (the median by which the solid metals' calculated surface energies exceed their liquids' measured surface tensions), and were 0.76 J/m² too high on average, most of all on nitrides, SiC and diamond, and their differences were worse than predicting none (1.04 against 0.54 J/m²). The dipole is unchecked. Where two metals' barriers were calculated to differ by 0.65 eV or more, the measured difference was typically a third of that, so a ranking of metals is the calculation's, and may not hold in real contacts. The 25 electron barriers that were calculated at 0.6 eV or less, with 1.5 eV or more for holes, were 0.5 eV too low on average. About a fifth of the library was added after this comparison: most of its magnets, ordered alloys and semimetals, every crystal of over 24 atoms, and those with Pr, Nd or a noble gas. Eleven electron barriers with those metals, seven of them Cr's, were then 0.77 eV off, or 0.43 without Cr on BN, which was 2.2 eV too low. Three more were stopped unfinished.", "properties": {"electron barrier": {"bar": "missed, with an error in a change of substrate of 0.63 eV, against a bar of 0.40 and 1.31 for predicting no change", "least_change_taken_as_resolved": "0.65 eV"}, "hole barrier": {"bar": "missed, with an error in a change of substrate of 0.80 eV, against a bar of 0.40 and 1.71 for predicting no change", "least_change_taken_as_resolved": "0.8 eV"}}, "failed": {"a barrier's change between two metals on one substrate": "an error of 0.44 eV, against a bar of 0.40 and 0.38 for predicting no change", "work of separation": "an error in a change of 1.04 J/m², against a bar of 0.45 and 0.54 for predicting no change"}}, "known_limit": "Against measurements of liquid metals on crystals with a gap, this method's works of separation did worse than predicting no change. They are those of ideal, clean faces, and can be many times the measured ones, above all on diamond, SiC and nitrides.", "warnings": ["Nothing tests how far the two crystals would react in time, or whether this interface could be grown. Other faces, endings or oxygen contents can give very different values."], "caution": "Some of these results are doubtful; see the notes after them.", "substrate": {"formula": "CsCl", "space_group": "Pm-3m", "lattice_lengths_A": [4.092, 4.092, 4.092], "face": "(110)", "cells_in_the_ending": 1, "outer_planes_before_relaxing": "CsCl, CsCl at 2.9 Å", "on_the_relaxed_bare_face": "each element's outermost atom lies at a depth of 0.0 Å for Cs and 0.0 Å for Cl", "hse06_gap_eV": 6.59, "r2scan_rvv10_gap_without_spin_orbit_coupling_eV": 5.82, "spin_orbit_coupling_included": true, "bare_ionisation_energy_eV": 6.47, "bare_electron_affinity_eV": -0.12}, "film": {"formula": "Ta3B2", "space_group": "P4/mbm", "lattice_lengths_A": [6.169, 6.169, 3.28], "face": "(111)", "cells_in_the_ending": 1, "outer_planes_before_relaxing": "B, Ta₄ at 0.7 Å, TaB at 1.6 Å, B₂ at 2.1 Å", "on_the_relaxed_bare_face": "each element's outermost atom lies at a depth of 0.0 Å for B and 0.5 Å for Ta", "note": "The lattice lengths are the unstrained crystal's, and the bare levels the strained film's.", "bare_work_function_eV": 4.43}, "fit": "2 cells of Ta₃B₂(111) on 4 of CsCl(110), with [10-1] along [1-11], in 94.7 Å² and 156 atoms; the film is strained by +3.1% and −3.5% in the plane and +0.1% along its normal", "values": {"electron_barrier_eV": 0.72, "hole_barrier_eV": 5.87, "work_of_separation_J_per_m2": 0.84, "shortest_distance_across_A": 2.6, "interface_dipole_eV": 3.83}, "standard_errors": {}, "definitions": {"electron_barrier_eV": "The substrate's conduction edge less the Fermi level.", "hole_barrier_eV": "The Fermi level less the substrate's valence edge.", "work_of_separation_J_per_m2": "The energy to part the interface into two relaxed slabs, with the film still strained.", "shortest_distance_across_A": "The shortest distance between an atom of the substrate and one of the film.", "interface_dipole_eV": "How far joining raises the film's levels against the substrate's, from where a common vacuum level puts them."}, "search": ["the learned potential PET-MAD, with D3's dispersion, relaxed 30 placings of 3 pairs of endings, and has a work of separation of 0.96 J/m² for this one", "CsCl ends, before relaxing and in one cell of its face, in CsCl, CsCl at 2.9 Å", "Ta₃B₂ ends, before relaxing and in one cell of its face, in B, Ta₄ at 0.7 Å, TaB at 1.6 Å, B₂ at 2.1 Å"], "other_endings": ["in the same DFT with Ta₃B₂ ending in TaB, Ta₄ at 0.9 Å, TaB at 1.8 Å, B₂ at 2.2 Å, which ranks 0.06 J/m² behind: electron barrier 1.95 eV, hole barrier 4.64 eV, dipole +2.50 eV and work of separation 0.67 J/m², with a bare work function of 4.33 eV for Ta₃B₂ and Ta–Cl nearest across (its joined cell's furthest atom, of Cl, moved 1.94 Å; less sure, for a rearranged joined cell)", "in the same DFT with Ta₃B₂ ending in B₂, TaB at 0.5 Å, Ta₄ at 1.3 Å, TaB at 2.1 Å, which ranks 0.13 J/m² behind: electron barrier 2.43 eV, hole barrier 4.16 eV, dipole +2.71 eV and work of separation 0.60 J/m², with a bare work function of 5.02 eV for Ta₃B₂ and Ta–Cl nearest across (its joined cell's furthest atom, of Cl, moved 2.46 Å; less sure, for a rearranged joined cell and the start of a reaction or of mixing)"], "bonding": "shortest distance across 2.60 Å (Ta–Cl, the film's atom first); contacts within 1.17 times their covalent radii and 0.7 Å of both atoms' shortest: Ta–Cl 8.4 per nm² at 2.60–2.79 Å, B–Cs 2.1 per nm² at 2.85–2.98 Å, Ta–Cs 2.1 per nm² at 3.75–3.76 Å", "structure": {"cell_A": [[4.092, 5.788, 0.0], [-12.277, 5.788, 0.0], [0.0, 0.0, 46.08]], "symbols": "Cs Cl Cs Cl Cs Cl Cs Cl Cs Cl Cs Cl Cs Cl Cs Cl Cs Cl Cs Cl Cs Cl Cs Cl Cs Cl Cs Cl Cs Cl Cs Cl Cs Cl Cs Cl Cs Cl Cs Cl Cs Cl Cs Cl Cs Cl Cs Cl Cs Cl Cs Cl Cs Cl Cs Cl Ta B B Ta B Ta Ta Ta Ta B Ta B B Ta B Ta Ta Ta Ta B Ta B B Ta B Ta Ta Ta Ta B Ta B B Ta B Ta Ta Ta Ta B Ta B B Ta B Ta Ta Ta Ta B Ta B B Ta B Ta Ta Ta Ta B Ta B B Ta B Ta Ta Ta Ta B Ta B B Ta B Ta Ta Ta Ta B Ta B B Ta B Ta Ta Ta Ta B Ta B B Ta B Ta Ta Ta Ta B", "substrate_atoms": 56, "positions_from_the_learned_potential_A": [[-12.27, 5.79, 6.57], [-6.14, 8.68, 6.59], [-8.18, 8.69, 9.46], [-10.23, 5.79, 9.44], [-8.18, 5.79, 12.37], [-6.14, 8.68, 12.37], [-8.18, 8.68, 15.27], [-6.14, 5.79, 15.27], [-8.18, 5.79, 18.16], [-6.14, 8.68, 18.16], [-8.07, 8.68, 20.88], [-6.12, 5.8, 21.11], [-9.47, 4.49, 24.67], [-7.1, 7.19, 25.27], [-8.18, 5.79, 6.57], [-2.05, 8.68, 6.59], [-4.08, 8.69, 9.46], [-6.14, 5.79, 9.44], [-4.09, 5.79, 12.37], [-6.14, 2.89, 12.37], [-4.09, 8.68, 15.27], [-2.05, 5.79, 15.27], [-4.09, 5.79, 18.16], [-2.05, 8.68, 18.16], [-4.04, 8.77, 20.92], [-2.06, 5.82, 21.11], [-4.06, 5.87, 23.97], [-6.22, 3.25, 25.25], [0.0, 5.79, 6.57], [-10.23, 8.68, 6.59], [0.01, 2.9, 9.46], [2.04, 5.79, 9.44], [0.0, 0.0, 12.37], [2.05, 2.89, 12.37], [-0.0, 2.89, 15.27], [-10.23, 5.79, 15.27], [0.0, 0.0, 18.16], [2.05, 2.89, 18.16], [-0.13, 2.87, 20.95], [-10.2, 5.86, 21.26], [-10.16, 8.76, 24.09], [-0.07, 0.4, 25.31], [-4.09, 5.79, 6.57], [-2.05, 2.89, 6.59], [-4.08, 2.9, 9.46], [-2.05, 5.79, 9.44], [0.0, 5.79, 12.37], [-2.05, 2.89, 12.37], [-4.09, 2.89, 15.27], [2.05, 5.79, 15.27], [0.0, 5.79, 18.16], [-2.05, 2.89, 18.16], [-4.13, 2.87, 20.9], [1.98, 5.71, 21.31], [0.68, 7.11, 24.67], [-0.97, 4.15, 25.26], [-0.45, 6.96, 39.51], [1.77, 6.66, 39.14], [-2.75, 2.54, 39.14], [-0.48, 2.31, 38.82], [-4.3, 5.85, 38.62], [-4.6, 3.48, 38.07], [0.52, 4.88, 38.09], [-2.93, 7.91, 38.05], [-2.2, 4.78, 38.06], [-0.94, 6.78, 37.27], [-2.75, 1.67, 36.96], [-0.39, 1.31, 36.69], [-0.87, 3.22, 36.69], [-4.69, 5.75, 36.28], [-2.37, 6.41, 36.15], [-2.77, 3.99, 35.4], [2.35, 5.41, 35.4], [-5.17, 2.62, 35.38], [-0.36, 5.33, 35.38], [-3.18, 1.52, 34.61], [-0.87, 2.2, 34.45], [-4.68, 4.74, 34.07], [1.0, 3.73, 34.07], [-2.82, 6.27, 33.69], [-0.51, 6.94, 33.5], [-0.91, 4.5, 32.76], [-6.03, 3.05, 32.76], [-3.32, 3.14, 32.76], [1.49, 5.85, 32.76], [-1.32, 2.05, 32.01], [-5.15, 5.61, 31.84], [-2.82, 5.26, 31.46], [-3.29, 7.15, 31.46], [-0.97, 6.8, 31.07], [-2.75, 1.68, 30.87], [0.94, 5.03, 30.13], [-4.18, 3.57, 30.12], [-1.47, 3.68, 30.13], [-0.74, 0.58, 30.12], [0.53, 2.58, 29.42], [-3.28, 6.13, 29.26], [-0.97, 5.8, 28.81], [-1.43, 7.67, 28.82], [-3.18, 1.53, 28.48], [-0.9, 2.21, 28.26], [2.81, 5.43, 27.46], [-2.36, 4.17, 27.45], [0.41, 4.13, 27.6], [-5.01, 4.08, 27.57], [-3.83, 5.97, 26.97], [-6.59, 9.86, 39.51], [-4.37, 9.55, 39.14], [-8.89, 5.43, 39.14], [-6.62, 5.2, 38.82], [1.84, 2.96, 38.62], [-10.74, 6.37, 38.07], [-5.62, 7.77, 38.09], [3.21, 5.01, 38.05], [-8.34, 7.67, 38.06], [-7.08, 9.67, 37.27], [-8.89, 4.56, 36.96], [-6.53, 4.2, 36.69], [-7.0, 6.11, 36.69], [1.45, 2.85, 36.28], [-8.51, 9.3, 36.15], [-8.91, 6.88, 35.4], [-3.79, 8.3, 35.4], [-11.31, 5.51, 35.38], [-6.5, 8.22, 35.38], [-9.32, 4.42, 34.61], [-7.0, 5.09, 34.45], [-10.82, 7.63, 34.07], [-5.14, 6.62, 34.07], [-8.96, 9.17, 33.69], [-6.64, 9.83, 33.5], [-7.05, 7.39, 32.76], [0.11, 0.15, 32.76], [-9.46, 6.04, 32.76], [-4.64, 8.74, 32.76], [-7.46, 4.95, 32.01], [0.99, 2.72, 31.84], [-8.96, 8.15, 31.46], [2.85, 4.26, 31.46], [-7.11, 9.69, 31.07], [-8.88, 4.57, 30.87], [-5.2, 7.92, 30.13], [-10.32, 6.47, 30.13], [-7.61, 6.57, 30.13], [-6.88, 3.48, 30.11], [-5.6, 5.48, 29.41], [-9.42, 9.03, 29.27], [-7.1, 8.7, 28.81], [-7.56, 10.57, 28.83], [-9.32, 4.43, 28.48], [-7.04, 5.11, 28.24], [-3.32, 8.32, 27.44], [-8.49, 7.08, 27.46], [-5.72, 7.04, 27.59], [-11.15, 6.98, 27.59], [-9.97, 8.87, 26.98]], "relaxed_positions_A": [[-12.27, 5.79, 6.57], [-6.14, 8.68, 6.59], [-8.18, 8.69, 9.46], [-10.23, 5.79, 9.44], [-8.18, 5.79, 12.37], [-6.14, 8.68, 12.37], [-8.18, 8.68, 15.27], [-6.14, 5.79, 15.27], [-8.18, 5.79, 18.16], [-6.14, 8.68, 18.16], [-8.09, 8.68, 20.98], [-6.09, 5.8, 20.97], [-9.53, 4.46, 24.76], [-7.12, 7.23, 25.25], [-8.18, 5.79, 6.57], [-2.05, 8.68, 6.59], [-4.08, 8.69, 9.46], [-6.14, 5.79, 9.44], [-4.09, 5.79, 12.37], [-6.14, 2.89, 12.37], [-4.09, 8.68, 15.27], [-2.05, 5.79, 15.27], [-4.09, 5.79, 18.16], [-2.05, 8.68, 18.16], [-4.04, 8.77, 21.03], [-2.07, 5.81, 21.0], [-4.09, 5.85, 24.0], [-6.25, 3.24, 25.21], [0.0, 5.79, 6.57], [-10.23, 8.68, 6.59], [0.01, 2.9, 9.46], [2.04, 5.79, 9.44], [0.0, 0.0, 12.37], [2.05, 2.89, 12.37], [0.0, 2.89, 15.27], [-10.23, 5.79, 15.27], [0.0, 0.0, 18.16], [2.05, 2.89, 18.16], [-0.12, 2.86, 21.07], [-10.2, 5.84, 21.07], [-10.16, 8.8, 24.14], [-0.1, 0.38, 25.27], [-4.09, 5.79, 6.57], [-2.05, 2.89, 6.59], [-4.08, 2.9, 9.46], [-2.05, 5.79, 9.44], [0.0, 5.79, 12.37], [-2.05, 2.89, 12.37], [-4.09, 2.89, 15.27], [2.05, 5.79, 15.27], [0.0, 5.79, 18.16], [-2.05, 2.89, 18.16], [-4.13, 2.86, 20.98], [1.99, 5.73, 21.08], [0.63, 7.12, 24.77], [-1.01, 4.17, 25.23], [-0.43, 6.96, 39.5], [1.79, 6.65, 39.14], [-2.73, 2.54, 39.14], [-0.46, 2.31, 38.81], [-4.28, 5.85, 38.61], [-4.58, 3.48, 38.07], [0.54, 4.88, 38.09], [-2.91, 7.9, 38.04], [-2.18, 4.78, 38.05], [-0.92, 6.77, 37.26], [-2.73, 1.66, 36.96], [-0.37, 1.3, 36.68], [-0.85, 3.21, 36.68], [-4.67, 5.74, 36.27], [-2.35, 6.4, 36.15], [-2.75, 3.98, 35.4], [2.37, 5.4, 35.4], [-5.15, 2.61, 35.38], [-0.34, 5.32, 35.38], [-3.16, 1.52, 34.6], [-0.84, 2.19, 34.44], [-4.66, 4.74, 34.07], [1.02, 3.72, 34.07], [-2.8, 6.27, 33.68], [-0.49, 6.93, 33.5], [-0.89, 4.49, 32.75], [-6.01, 3.04, 32.75], [-3.3, 3.14, 32.76], [1.52, 5.84, 32.75], [-1.31, 2.05, 32.01], [-5.12, 5.61, 31.84], [-2.81, 5.26, 31.45], [-3.27, 7.15, 31.45], [-0.97, 6.78, 31.06], [-2.73, 1.67, 30.88], [0.95, 5.03, 30.13], [-4.16, 3.56, 30.13], [-1.46, 3.66, 30.12], [-0.73, 0.59, 30.12], [0.54, 2.58, 29.41], [-3.28, 6.14, 29.25], [-0.97, 5.78, 28.78], [-1.43, 7.68, 28.76], [-3.2, 1.53, 28.51], [-0.91, 2.21, 28.21], [2.79, 5.43, 27.45], [-2.36, 4.16, 27.47], [0.4, 4.13, 27.58], [-5.03, 4.08, 27.57], [-3.85, 5.97, 26.97], [-6.57, 9.85, 39.5], [-4.35, 9.55, 39.14], [-8.87, 5.43, 39.14], [-6.6, 5.2, 38.81], [1.86, 2.96, 38.61], [-10.72, 6.37, 38.07], [-5.6, 7.77, 38.09], [3.23, 5.01, 38.04], [-8.32, 7.67, 38.05], [-7.06, 9.67, 37.26], [-8.86, 4.55, 36.96], [-6.51, 4.2, 36.68], [-6.98, 6.11, 36.68], [1.47, 2.85, 36.27], [-8.48, 9.3, 36.15], [-8.89, 6.87, 35.4], [-3.77, 8.3, 35.4], [-11.29, 5.51, 35.38], [-6.48, 8.22, 35.38], [-9.3, 4.41, 34.6], [-6.98, 5.09, 34.44], [-10.8, 7.63, 34.07], [-5.12, 6.62, 34.07], [-8.94, 9.16, 33.68], [-6.62, 9.83, 33.5], [-7.03, 7.39, 32.75], [0.13, 0.15, 32.75], [-9.44, 6.03, 32.76], [-4.62, 8.74, 32.75], [-7.45, 4.94, 32.01], [1.02, 2.72, 31.84], [-8.94, 8.15, 31.46], [2.87, 4.26, 31.45], [-7.1, 9.68, 31.06], [-8.86, 4.56, 30.88], [-5.19, 7.92, 30.13], [-10.3, 6.46, 30.14], [-7.59, 6.55, 30.12], [-6.87, 3.48, 30.11], [-5.6, 5.48, 29.4], [-9.42, 9.03, 29.26], [-7.11, 8.68, 28.79], [-7.56, 10.57, 28.77], [-9.33, 4.43, 28.51], [-7.05, 5.11, 28.2], [-3.34, 8.32, 27.43], [-8.5, 7.07, 27.47], [-5.73, 7.03, 27.57], [-11.17, 6.97, 27.58], [-9.99, 8.86, 26.99]], "largest_force_eV_per_A": 0.018}, "notes_on_the_results": {"warnings": ["The joined cell has rearranged, moving an atom of Cl in CsCl by 3.6 Å, and another search could end elsewhere."]}, "run_times": ["structure search with the learned potential PET-MAD and D3 (156 atoms): 399 s on 16 vCPUs (AMD EPYC).", "r²SCAN+rVV10 potentials and edges of a bulk crystal in our DFT code (2 atoms): 5 s on 16 vCPUs (AMD EPYC).", "HSE06 band edges of a bulk crystal in our DFT code (2 atoms): 5 s on 16 vCPUs (AMD EPYC).", "r²SCAN+rVV10 relaxation of a slab in our DFT code (156 atoms): 2,070 s on 16 vCPUs (Intel Xeon).", "r²SCAN+rVV10 single point of a slab in our DFT code, 3 runs (156 atoms): 215 to 418 s each on 60 vCPUs (AMD EPYC, Intel Xeon).", "r²SCAN+rVV10 relaxation of a slab in our DFT code, 6 runs (56 to 156 atoms): 27 to 423 s each on 16 vCPUs (Intel Xeon).", "r²SCAN+rVV10 single point of a slab in our DFT code, 4 runs (56 to 100 atoms): 58 to 298 s each on 16 vCPUs (Intel Xeon)."]}